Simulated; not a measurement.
{"material": "Pm-3m PdCu₃(110) on Pnma GeS(001)", "family": "metals on semiconductors and insulators", "design": {"substrate": "GeS", "film": "PdCu3", "fit": 1}, "method": "One abrupt interface between two stoichiometric slabs in vacuum, at 0 K, with the film strained to the substrate. Indices are on the axes of each space group's standard setting. Each crystal was relaxed beforehand in r²SCAN+rVV10 in VASP. The learned potential PET-MAD ranked its faces and endings, and with D3 chose the arrangement, and but for magnetic metals and some other magnets set the film's thinning and inner displacements and each slab's far face, which DFT holds as they are. r²SCAN+rVV10 in our DFT code (PAW, 480 eV, dipole correction) relaxed up to 6 Å on each side of the interface, and the same atoms of each slab alone, for up to three pairs of endings. The values are those of the pair with the highest work of separation less the cost of its two cuts, which is the potential's less what the bare slabs gain in DFT. Band edges are those of the unstrained bulk crystals in HSE06, plus any spin–orbit shift from r²SCAN in VASP, lined up by the atoms' potentials in each slab's middle, and followed to the interface along any field there.", "check_against_measurements": {"summary": "The barriers were compared with published measurements on 249 pairs, whatever face was measured and with a pair's two barriers related by its measured gap, and were 0.45 eV off for electrons and 0.53 for holes (root mean square), with the largest misses on wide gaps. Their differences between two substrates under one metal beat predicting none, though for electrons only narrowly without the gaps of over 5 eV, but those between two metals on one substrate didn't: they were 0.44 eV off against 0.38, though 70% of those measured at 0.2 eV or more had the right sign. The works were compared with those of 62 pairs, mostly from liquid drops on ceramics or glass and then raised by 28% (the median by which the solid metals' calculated surface energies exceed their liquids' measured surface tensions), and were 0.76 J/m² too high on average, most of all on nitrides, SiC and diamond, and their differences were worse than predicting none (1.04 against 0.54 J/m²). The dipole is unchecked. Where two metals' barriers were calculated to differ by 0.65 eV or more, the measured difference was typically a third of that, so a ranking of metals is the calculation's, and may not hold in real contacts. The 25 electron barriers that were calculated at 0.6 eV or less, with 1.5 eV or more for holes, were 0.5 eV too low on average. About a fifth of the library was added after this comparison: most of its magnets, ordered alloys and semimetals, every crystal of over 24 atoms, and those with Pr, Nd or a noble gas. Eleven electron barriers with those metals, seven of them Cr's, were then 0.77 eV off, or 0.43 without Cr on BN, which was 2.2 eV too low. Three more were stopped unfinished.", "properties": {"electron barrier": {"bar": "missed, with an error in a change of substrate of 0.63 eV, against a bar of 0.40 and 1.31 for predicting no change", "least_change_taken_as_resolved": "0.65 eV"}, "hole barrier": {"bar": "missed, with an error in a change of substrate of 0.80 eV, against a bar of 0.40 and 1.71 for predicting no change", "least_change_taken_as_resolved": "0.8 eV"}}, "failed": {"a barrier's change between two metals on one substrate": "an error of 0.44 eV, against a bar of 0.40 and 0.38 for predicting no change", "work of separation": "an error in a change of 1.04 J/m², against a bar of 0.45 and 0.54 for predicting no change"}}, "known_limit": "Against measurements of liquid metals on crystals with a gap, this method's works of separation did worse than predicting no change. They are those of ideal, clean faces, and can be many times the measured ones, above all on diamond, SiC and nitrides.", "warnings": ["Nothing tests how far the two crystals would react in time, or whether this interface could be grown. Other faces, endings or oxygen contents can give very different values."], "caution": "Some of these results are doubtful; see the notes after them.", "substrate": {"formula": "GeS", "space_group": "Pnma", "lattice_lengths_A": [10.519, 3.602, 4.409], "face": "(001)", "cells_in_the_ending": 1, "outer_planes_before_relaxing": "Ge, S₂ at 1.6 Å, Ge at 2.2 Å", "on_the_relaxed_bare_face": "each element's outermost atom lies at a depth of 0.0 Å for Ge and 1.2 Å for S", "hse06_gap_eV": 1.69, "r2scan_rvv10_gap_without_spin_orbit_coupling_eV": 1.3, "spin_orbit_coupling_included": true, "bare_ionisation_energy_eV": 5.11, "bare_electron_affinity_eV": 3.42}, "film": {"formula": "PdCu3", "space_group": "Pm-3m", "lattice_lengths_A": [3.665, 3.665, 3.665], "face": "(110)", "cells_in_the_ending": 1, "outer_planes_before_relaxing": "PdCu, Cu₂ at 1.3 Å, PdCu at 2.6 Å", "on_the_relaxed_bare_face": "each element's outermost atom lies at a depth of 0.0 Å for Pd and 0.1 Å for Cu", "note": "The lattice lengths are the unstrained crystal's, and the bare levels the strained film's.", "bare_work_function_eV": 4.42}, "fit": "2 cells of PdCu₃(110) on 1 of GeS(001), with [001] along [010], in 37.9 Å² and 80 atoms; the film is strained by +1.5% and −1.7% in the plane and +0.7% along its normal", "values": {"electron_barrier_eV": 0.97, "hole_barrier_eV": 0.72, "work_of_separation_J_per_m2": 1.63, "shortest_distance_across_A": 2.21, "interface_dipole_eV": 0.04}, "standard_errors": {}, "definitions": {"electron_barrier_eV": "The substrate's conduction edge less the Fermi level.", "hole_barrier_eV": "The Fermi level less the substrate's valence edge.", "work_of_separation_J_per_m2": "The energy to part the interface into two relaxed slabs, with the film still strained.", "shortest_distance_across_A": "The shortest distance between an atom of the substrate and one of the film.", "interface_dipole_eV": "How far joining raises the film's levels against the substrate's, from where a common vacuum level puts them."}, "search": ["the learned potential PET-MAD, with D3's dispersion, relaxed 32 placings of 2 pairs of endings, and has a work of separation of 1.70 J/m² for this one", "GeS ends, before relaxing and in one cell of its face, in Ge, S₂ at 1.6 Å, Ge at 2.2 Å", "PdCu₃ ends, before relaxing and in one cell of its face, in PdCu, Cu₂ at 1.3 Å, PdCu at 2.6 Å"], "other_endings": ["in the same DFT with PdCu₃ ending in Cu₂, PdCu at 1.3 Å, Cu₂ at 2.6 Å, which ranks 0.28 J/m² behind: electron barrier 1.08 eV, hole barrier 0.60 eV, dipole +0.15 eV and work of separation 1.35 J/m², with a bare work function of 4.65 eV for PdCu₃ and Cu–S nearest across (its joined cell's furthest atom, of S, moved 3.07 Å; less sure, for a rearranged joined cell)"], "bonding": "shortest distance across 2.21 Å (Cu–S, the film's atom first); contacts within 1.17 times their covalent radii and 0.7 Å of both atoms' shortest: Cu–S 5.3 per nm² at 2.21–2.39 Å, Pd–Ge 10.6 per nm² at 2.43–2.66 Å, Cu–Ge 7.9 per nm² at 2.49–2.62 Å, Pd–S 2.6 per nm² at 2.64 Å", "structure": {"cell_A": [[3.602, 0.0, 0.0], [0.0, 10.519, 0.0], [0.0, 0.0, 48.0]], "symbols": "Ge S S Ge Ge S S Ge Ge S S Ge Ge S S Ge Ge S S Ge Ge S S Ge Ge S S Ge Ge S S Ge Ge S S Ge Ge S S Ge Cu Cu Pd Cu Cu Cu Pd Cu Cu Cu Pd Cu Cu Cu Pd Cu Cu Cu Pd Cu Cu Cu Pd Cu Cu Cu Pd Cu Cu Cu Pd Cu Cu Cu Pd Cu Cu Cu Pd Cu", "substrate_atoms": 40, "positions_from_the_learned_potential_A": [[2.71, 0.47, 6.51], [0.91, 1.48, 7.78], [2.7, 8.92, 7.79], [0.9, 3.92, 8.27], [0.9, 9.25, 9.39], [2.7, 3.63, 9.85], [0.9, 6.89, 9.97], [2.71, 1.26, 10.57], [2.7, 6.58, 11.56], [0.91, 1.61, 12.16], [2.7, 8.92, 12.27], [0.9, 3.96, 12.82], [0.9, 9.22, 13.87], [2.7, 3.66, 14.41], [0.9, 6.85, 14.47], [2.7, 1.3, 15.02], [2.7, 6.56, 16.07], [0.9, 1.59, 16.62], [2.7, 8.92, 16.68], [0.9, 3.96, 17.23], [0.9, 9.22, 18.27], [2.7, 3.66, 18.82], [0.9, 6.85, 18.88], [2.7, 1.3, 19.43], [2.7, 6.56, 20.48], [0.9, 1.59, 21.03], [2.7, 8.92, 21.09], [0.9, 3.96, 21.64], [0.9, 9.22, 22.68], [2.71, 3.65, 23.26], [0.81, 6.98, 23.52], [2.75, 1.26, 23.56], [2.61, 6.52, 25.1], [0.97, 1.14, 25.13], [2.74, 8.67, 26.32], [1.16, 2.48, 27.06], [1.11, 8.37, 28.02], [2.98, 1.31, 28.04], [0.43, 6.11, 27.74], [1.33, 4.41, 28.89], [1.26, 9.86, 41.49], [1.26, 1.84, 41.49], [3.06, 3.22, 40.38], [3.06, 0.59, 40.35], [1.26, 1.91, 39.02], [1.26, 9.79, 39.02], [3.06, 0.59, 37.74], [3.06, 3.22, 37.75], [1.26, 9.79, 36.46], [1.26, 1.9, 36.46], [3.06, 3.22, 35.16], [3.06, 0.59, 35.16], [1.26, 1.9, 33.9], [1.26, 9.79, 33.89], [3.06, 0.57, 32.6], [3.07, 3.22, 32.58], [1.24, 9.76, 31.3], [1.26, 1.9, 31.35], [3.11, 3.15, 29.93], [3.05, 0.55, 30.1], [1.26, 4.6, 41.49], [1.26, 7.09, 41.49], [3.06, 8.48, 40.38], [3.06, 5.85, 40.35], [1.26, 7.17, 39.02], [1.26, 4.53, 39.02], [3.06, 5.85, 37.74], [3.06, 8.48, 37.75], [1.26, 4.53, 36.46], [1.26, 7.16, 36.46], [3.06, 8.48, 35.16], [3.06, 5.85, 35.16], [1.26, 7.16, 33.87], [1.26, 4.55, 33.89], [3.07, 5.87, 32.55], [3.05, 8.47, 32.56], [1.28, 4.52, 31.34], [1.26, 7.21, 31.26], [3.02, 8.52, 29.89], [3.09, 5.9, 29.95]], "relaxed_positions_A": [[2.71, 0.47, 6.51], [0.91, 1.48, 7.78], [2.7, 8.92, 7.79], [0.9, 3.92, 8.27], [0.9, 9.25, 9.39], [2.7, 3.63, 9.85], [0.9, 6.89, 9.97], [2.71, 1.26, 10.57], [2.7, 6.58, 11.56], [0.91, 1.61, 12.16], [2.7, 8.92, 12.27], [0.9, 3.96, 12.82], [0.9, 9.22, 13.87], [2.7, 3.66, 14.41], [0.9, 6.85, 14.47], [2.7, 1.3, 15.02], [2.7, 6.56, 16.07], [0.9, 1.59, 16.62], [2.7, 8.92, 16.68], [0.9, 3.96, 17.23], [0.9, 9.22, 18.27], [2.7, 3.66, 18.82], [0.9, 6.85, 18.88], [2.7, 1.3, 19.43], [2.7, 6.56, 20.48], [0.9, 1.59, 21.03], [2.7, 8.92, 21.09], [0.9, 3.96, 21.64], [0.9, 9.22, 22.68], [2.71, 3.65, 23.24], [0.81, 6.96, 23.49], [2.76, 1.26, 23.53], [2.62, 6.52, 25.1], [0.98, 1.13, 25.11], [2.75, 8.69, 26.23], [1.16, 2.52, 26.98], [1.15, 8.4, 27.96], [2.97, 1.34, 28.01], [0.39, 6.18, 27.77], [1.32, 4.43, 28.85], [1.26, 9.88, 41.5], [1.26, 1.85, 41.5], [3.06, 3.24, 40.39], [3.06, 0.61, 40.36], [1.26, 1.93, 39.03], [1.26, 9.8, 39.03], [3.06, 0.61, 37.75], [3.06, 3.24, 37.76], [1.26, 9.81, 36.47], [1.26, 1.92, 36.47], [3.06, 3.24, 35.17], [3.06, 0.61, 35.17], [1.26, 1.91, 33.9], [1.25, 9.8, 33.89], [3.05, 0.58, 32.59], [3.07, 3.23, 32.59], [1.24, 9.78, 31.29], [1.26, 1.91, 31.36], [3.1, 3.16, 29.92], [3.04, 0.59, 30.08], [1.26, 4.62, 41.5], [1.26, 7.11, 41.5], [3.06, 8.5, 40.39], [3.06, 5.87, 40.36], [1.26, 7.19, 39.03], [1.26, 4.54, 39.03], [3.06, 5.86, 37.75], [3.06, 8.49, 37.76], [1.26, 4.55, 36.47], [1.26, 7.18, 36.47], [3.06, 8.49, 35.17], [3.06, 5.87, 35.17], [1.26, 7.18, 33.87], [1.26, 4.57, 33.89], [3.06, 5.89, 32.55], [3.05, 8.49, 32.55], [1.28, 4.53, 31.33], [1.26, 7.24, 31.25], [3.01, 8.56, 29.86], [3.08, 5.92, 29.97]], "largest_force_eV_per_A": 0.013}, "notes_on_the_results": {"warnings": ["The joined cell has rearranged, moving an atom of Ge in GeS by 2.6 Å, and another search could end elsewhere.", "The crystals have begun to react or mix, and the values include that. These atoms have lost at least half of their shortest bonds to their own crystal, and are bonded to the other: 1 Ge of GeS (from S to Pd)."]}, "run_times": ["structure search with the learned potential PET-MAD and D3 (80 atoms): 230 s on 16 vCPUs (AMD EPYC).", "r²SCAN+rVV10 potentials and edges of a bulk crystal in our DFT code (8 atoms): 6 s on 16 vCPUs (Intel Xeon).", "HSE06 band edges of a bulk crystal in our DFT code (8 atoms): 6 s on 16 vCPUs (AMD EPYC).", "r²SCAN+rVV10 relaxation of a slab in our DFT code, 5 runs (40 to 80 atoms): 67 to 505 s each on 16 vCPUs (Intel Xeon).", "r²SCAN+rVV10 single point of a slab in our DFT code, 5 runs (40 to 80 atoms): 47 to 523 s each on 16 vCPUs (AMD EPYC, Intel Xeon)."]}